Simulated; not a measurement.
{"formula": "Sr2ScHO3", "space_group": "P4/nmm", "property": "band gap", "method": {"name": "HSE06, without phonons or spin–orbit coupling, but for the values that name the coupling", "program": "dft", "known_error": "In our tests on crystals other than halides to which it gave 4 to 6 eV, HSE06 missed 14 measured band gaps by 0.4 eV on average, nearly always too narrow, and 28 edges of absorption by as much, either way."}, "notes": ["HSE06's band edges were sought on its k-mesh, at points where the ground state's bands lie at or near their edges, and where its own levels pointed to a narrower gap. So a place that symmetry doesn't fix is usually taken from those bands, and is only rough.", "Coordinates of k are in the reciprocal axes of the conventional cell."], "values": {"band_gap_eV": 4.84, "gap_type": "indirect", "valence_top_at": "near k = (0.11, 0.11, 0)", "conduction_bottom_at": "M", "least_direct_gap_eV": 5.16, "least_direct_gap_at": "M", "band_gap_with_spin_orbit_eV": 4.84}, "structure": {"origin_choice": 2, "cell": {"a": 4.052, "c": 12.995}, "sites": [["Sr", "2c", 0.25, 0.25, 0.1032], ["Sr", "2c", 0.25, 0.25, 0.3747], ["Sc", "2c", 0.25, 0.25, 0.7651], ["O", "2c", 0.25, 0.25, 0.9184], ["O", "4f", 0.75, 0.25, 0.2585], ["H", "2c", 0.25, 0.25, 0.572]], "relaxed_in": "r²SCAN", "starting_structure": "a guess, made by putting other elements into another crystal's structure, and relaxing or resizing it with learned potentials"}, "ground_state": {"method": "r²SCAN", "program": "dft", "energy_above_hull_meV_per_atom": 0, "band_gap_eV": 4.17, "magnetic_order": "none"}, "notes_on_the_results": {"notes": ["Spin–orbit coupling doesn't change the gap in r²SCAN on this structure, and so is taken not to change HSE06's."]}, "run_times": {"this_property": ["HSE06 single point with band energies (14 atoms, 36 k-points, bands at 3 k-points): 12 s on 16 vCPUs (Intel Xeon).", "r²SCAN+SOC single point with band energies (14 atoms, 50 k-points, with a search for the band edges over many further k-points): 15 s on 16 vCPUs (Intel Xeon).", "Together these used 7.2 vCPU-minutes.", "Of these, the runs added for a study of the band edges with spin–orbit coupling (methods run: r²SCAN+SOC) used 4.0 vCPU-minutes.", "A calculation may also rest on runs that weren't added for it."]}}